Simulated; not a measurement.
{"material": "P6/mmm SrPd₅(10-10) on F-43m GaN(110)", "family": "metals on semiconductors and insulators", "design": {"substrate": "GaN F-43m", "film": "SrPd5", "fit": 1}, "method": "One abrupt interface between two stoichiometric slabs in vacuum, at 0 K, with the film strained to the substrate. Indices are on the axes of each space group's standard setting. Each crystal was relaxed beforehand in r²SCAN+rVV10 in VASP. The learned potential PET-MAD ranked its faces and endings, and with D3 chose the arrangement, and but for magnetic metals and some other magnets set the film's thinning and inner displacements and each slab's far face, which DFT holds as they are. r²SCAN+rVV10 in our DFT code (PAW, 480 eV, dipole correction) relaxed up to 6 Å on each side of the interface, and the same atoms of each slab alone, for up to three pairs of endings. The values are those of the pair with the highest work of separation less the cost of its two cuts, which is the potential's less what the bare slabs gain in DFT. Band edges are those of the unstrained bulk crystals in HSE06, plus any spin–orbit shift from r²SCAN in VASP, lined up by the atoms' potentials in each slab's middle, and followed to the interface along any field there.", "check_against_measurements": {"summary": "The barriers were compared with published measurements on 249 pairs, whatever face was measured and with a pair's two barriers related by its measured gap, and were 0.45 eV off for electrons and 0.53 for holes (root mean square), with the largest misses on wide gaps. Their differences between two substrates under one metal beat predicting none, though for electrons only narrowly without the gaps of over 5 eV, but those between two metals on one substrate didn't: they were 0.44 eV off against 0.38, though 70% of those measured at 0.2 eV or more had the right sign. The works were compared with those of 62 pairs, mostly from liquid drops on ceramics or glass and then raised by 28% (the median by which the solid metals' calculated surface energies exceed their liquids' measured surface tensions), and were 0.76 J/m² too high on average, most of all on nitrides, SiC and diamond, and their differences were worse than predicting none (1.04 against 0.54 J/m²). The dipole is unchecked. Where two metals' barriers were calculated to differ by 0.65 eV or more, the measured difference was typically a third of that, so a ranking of metals is the calculation's, and may not hold in real contacts. The 25 electron barriers that were calculated at 0.6 eV or less, with 1.5 eV or more for holes, were 0.5 eV too low on average. About a fifth of the library was added after this comparison: most of its magnets, ordered alloys and semimetals, every crystal of over 24 atoms, and those with Pr, Nd or a noble gas. Eleven electron barriers with those metals, seven of them Cr's, were then 0.77 eV off, or 0.43 without Cr on BN, which was 2.2 eV too low. Three more were stopped unfinished.", "properties": {"electron barrier": {"bar": "missed, with an error in a change of substrate of 0.63 eV, against a bar of 0.40 and 1.31 for predicting no change", "least_change_taken_as_resolved": "0.65 eV"}, "hole barrier": {"bar": "missed, with an error in a change of substrate of 0.80 eV, against a bar of 0.40 and 1.71 for predicting no change", "least_change_taken_as_resolved": "0.8 eV"}}, "failed": {"a barrier's change between two metals on one substrate": "an error of 0.44 eV, against a bar of 0.40 and 0.38 for predicting no change", "work of separation": "an error in a change of 1.04 J/m², against a bar of 0.45 and 0.54 for predicting no change"}}, "known_limit": "Against measurements of liquid metals on crystals with a gap, this method's works of separation did worse than predicting no change. They are those of ideal, clean faces, and can be many times the measured ones, above all on diamond, SiC and nitrides. Our DFT code often warns that a k-mesh, which is shifted off Γ, lacks the crystal's symmetry. For 107 bulk crystals with that warning, the HSE06 gaps were within 0.1 eV of VASP's. Its effect on the slabs is untested.", "warnings": ["Nothing tests how far the two crystals would react in time, or whether this interface could be grown. Other faces, endings or oxygen contents can give very different values."], "substrate": {"formula": "GaN", "space_group": "F-43m", "lattice_lengths_A": [4.497, 4.497, 4.497], "face": "(110)", "cells_in_the_ending": 1, "outer_planes_before_relaxing": "GaN, GaN at 1.6 Å", "on_the_relaxed_bare_face": "each element's outermost atom lies at a depth of 0.0 Å for N and 0.2 Å for Ga", "hse06_gap_eV": 3.0, "r2scan_rvv10_gap_without_spin_orbit_coupling_eV": 2.14, "spin_orbit_coupling_included": true, "bare_ionisation_energy_eV": 6.66, "bare_electron_affinity_eV": 3.66}, "film": {"formula": "SrPd5", "space_group": "P6/mmm", "lattice_lengths_A": [5.387, 5.387, 4.39], "face": "(10-10)", "cells_in_the_ending": 1, "outer_planes_before_relaxing": "Pd, Pd₂ at 0.8 Å, Pd at 1.6 Å", "on_the_relaxed_bare_face": "each element's outermost atom lies at a depth of 0.0 Å for Pd and 2.9 Å for Sr", "note": "The lattice lengths are the unstrained crystal's, and the bare levels the strained film's.", "bare_work_function_eV": 5.37}, "fit": "3 cells of SrPd₅(10-10) on 5 of GaN(110), with [0001] along [001], in 71.5 Å² and 174 atoms; the film is strained by +2.4% and −1.6% in the plane and −0.3% along its normal", "values": {"electron_barrier_eV": 1.41, "hole_barrier_eV": 1.59, "work_of_separation_J_per_m2": 1.98, "shortest_distance_across_A": 2.06, "interface_dipole_eV": 0.3}, "standard_errors": {}, "definitions": {"electron_barrier_eV": "The substrate's conduction edge less the Fermi level.", "hole_barrier_eV": "The Fermi level less the substrate's valence edge.", "work_of_separation_J_per_m2": "The energy to part the interface into two relaxed slabs, with the film still strained.", "shortest_distance_across_A": "The shortest distance between an atom of the substrate and one of the film.", "interface_dipole_eV": "How far joining raises the film's levels against the substrate's, from where a common vacuum level puts them."}, "search": ["the learned potential PET-MAD, with D3's dispersion, relaxed 32 placings of 2 pairs of endings, and has a work of separation of 2.07 J/m² for this one", "GaN ends, before relaxing and in one cell of its face, in GaN, GaN at 1.6 Å", "SrPd₅ ends, before relaxing and in one cell of its face, in Pd, Pd₂ at 0.8 Å, Pd at 1.6 Å"], "other_endings": ["in the same DFT with SrPd₅ ending in SrPd, Pd at 1.6 Å, Pd₂ at 2.3 Å, which ranks 0.12 J/m² behind: electron barrier 0.50 eV, hole barrier 2.50 eV, dipole −1.22 eV and work of separation 1.86 J/m², with a bare work function of 2.94 eV for SrPd₅ and Pd–N nearest across (its joined cell's furthest atom, of Pd, moved 0.49 Å)"], "bonding": "shortest distance across 2.06 Å (Pd–N, the film's atom first); contacts within 1.17 times their covalent radii and 0.7 Å of both atoms' shortest: Pd–N 5.6 per nm² at 2.06–2.32 Å, Pd–Ga 14.0 per nm² at 2.49–2.86 Å", "structure": {"cell_A": [[0.0, 4.497, 0.0], [-15.898, 0.0, 0.0], [0.0, 0.0, 44.8]], "symbols": "Ga N Ga N Ga N Ga N Ga N Ga N Ga N Ga N Ga N Ga N Ga N Ga N Ga N Ga N Ga N Ga N Ga N Ga N Ga N Ga N Ga N Ga N Ga N Ga N Ga N Ga N Ga N Ga N Ga N Ga N Ga N Ga N Ga N Ga N Ga N Ga N Ga N Ga N Ga N Ga N Ga N Ga N Ga N Ga N Ga N Ga N Ga N Ga N Ga N Ga N Ga N Ga N Ga N Ga N Ga N Ga N Ga N Ga N Ga N Ga N Sr Pd Pd Pd Pd Pd Sr Pd Pd Pd Pd Pd Sr Pd Pd Pd Pd Pd Sr Pd Pd Pd Pd Pd Sr Pd Pd Pd Pd Pd Sr Pd Pd Pd Pd Pd Sr Pd Pd Pd Pd Pd Sr Pd Pd Pd Pd Pd Sr Pd Pd Pd Pd Pd", "substrate_atoms": 120, "positions_from_the_learned_potential_A": [[-11.13, 2.47, 6.95], [-9.54, 3.36, 6.73], [-12.72, 0.02, 8.28], [-11.13, 1.12, 8.32], [-11.13, 2.26, 9.94], [-12.72, 3.38, 9.91], [-12.72, 0.0, 11.5], [-11.13, 1.12, 11.5], [-11.13, 2.25, 13.09], [-12.72, 3.37, 13.09], [-9.54, 0.0, 14.68], [-11.13, 1.12, 14.68], [-11.13, 2.25, 16.27], [-9.54, 3.37, 16.27], [-12.72, 0.0, 17.86], [-11.13, 1.12, 17.86], [-11.13, 2.25, 19.44], [-12.72, 3.37, 19.44], [-12.72, 0.01, 21.02], [-11.13, 1.12, 21.0], [-11.13, 2.21, 22.63], [-12.72, 3.33, 22.58], [-12.7, 4.48, 24.14], [-11.14, 1.04, 24.11], [-7.95, 2.47, 6.95], [-6.36, 3.36, 6.73], [-9.54, 0.02, 8.28], [-7.95, 1.12, 8.32], [-7.95, 2.26, 9.94], [-9.54, 3.38, 9.91], [-9.54, 0.0, 11.5], [-7.95, 1.12, 11.5], [-7.95, 2.25, 13.09], [-9.54, 3.37, 13.09], [-6.36, 0.0, 14.68], [-7.95, 1.12, 14.68], [-7.95, 2.25, 16.27], [-6.36, 3.37, 16.27], [-9.54, 0.0, 17.86], [-7.95, 1.12, 17.86], [-7.95, 2.25, 19.45], [-9.54, 3.37, 19.44], [-9.54, 0.0, 21.03], [-7.94, 1.12, 21.03], [-7.93, 2.28, 22.61], [-9.54, 3.34, 22.59], [-9.56, 0.0, 24.14], [-7.94, 1.07, 24.11], [-4.77, 2.47, 6.95], [-3.18, 3.36, 6.73], [-6.36, 0.02, 8.28], [-4.77, 1.12, 8.32], [-4.77, 2.26, 9.94], [-6.36, 3.38, 9.91], [-6.36, 0.0, 11.5], [-4.77, 1.12, 11.5], [-4.77, 2.25, 13.09], [-6.36, 3.37, 13.09], [-3.18, 0.0, 14.68], [-4.77, 1.12, 14.68], [-4.77, 2.25, 16.27], [-3.18, 3.37, 16.27], [-6.36, 0.0, 17.86], [-4.77, 1.12, 17.86], [-4.77, 2.25, 19.44], [-6.36, 3.37, 19.46], [-6.36, 4.49, 21.04], [-4.78, 1.12, 21.01], [-4.76, 2.23, 22.61], [-6.33, 3.39, 22.68], [-6.29, 0.1, 24.23], [-4.66, 1.1, 24.17], [-1.59, 2.47, 6.95], [-15.9, 3.36, 6.73], [-3.18, 0.02, 8.28], [-1.59, 1.12, 8.32], [-1.59, 2.26, 9.94], [-3.18, 3.38, 9.91], [-3.18, 0.0, 11.5], [-1.59, 1.12, 11.5], [-1.59, 2.25, 13.09], [-3.18, 3.37, 13.09], [-0.0, 0.0, 14.68], [-1.59, 1.12, 14.68], [-1.59, 2.25, 16.27], [-0.0, 3.37, 16.27], [-3.18, 0.0, 17.86], [-1.59, 1.12, 17.86], [-1.58, 2.25, 19.44], [-3.18, 3.37, 19.43], [-3.18, 0.01, 20.99], [-1.58, 1.12, 21.01], [-1.6, 2.24, 22.61], [-3.18, 3.32, 22.51], [-3.18, 4.37, 24.1], [-1.7, 1.1, 24.16], [-14.31, 2.47, 6.95], [-12.72, 3.36, 6.73], [-15.9, 0.02, 8.28], [-14.31, 1.12, 8.32], [-14.31, 2.26, 9.94], [-15.9, 3.38, 9.91], [0.0, 0.0, 11.5], [-14.31, 1.12, 11.5], [-14.31, 2.25, 13.09], [0.0, 3.37, 13.09], [-12.72, 0.0, 14.68], [-14.31, 1.12, 14.68], [-14.31, 2.25, 16.27], [-12.72, 3.37, 16.27], [0.0, 0.0, 17.86], [-14.31, 1.12, 17.86], [-14.31, 2.25, 19.45], [-15.9, 3.37, 19.46], [-0.0, 4.5, 21.05], [-14.32, 1.12, 21.04], [-14.33, 2.28, 22.62], [-0.03, 3.39, 22.68], [-0.07, 0.11, 24.24], [-14.31, 1.08, 24.13], [-8.42, 2.12, 37.96], [-5.77, 4.36, 38.07], [-11.07, 2.11, 36.53], [-9.74, 4.36, 35.76], [-7.1, 4.36, 35.77], [-8.42, 2.11, 34.96], [-5.77, 2.12, 33.44], [-8.42, 4.36, 33.45], [-8.42, 2.11, 31.91], [-7.09, 4.36, 31.14], [-9.74, 4.36, 31.13], [-5.75, 2.1, 30.34], [-8.42, 2.16, 28.85], [-5.74, 4.35, 28.82], [-11.06, 2.18, 27.16], [-9.71, 4.42, 26.63], [-7.13, 4.37, 26.58], [-8.47, 2.21, 25.75], [-3.12, 2.12, 37.96], [-0.47, 4.36, 38.07], [-5.77, 2.11, 36.53], [-4.44, 4.36, 35.76], [-1.8, 4.36, 35.77], [-3.12, 2.11, 34.96], [-0.47, 2.12, 33.44], [-3.12, 4.36, 33.45], [-3.12, 2.11, 31.91], [-1.79, 4.36, 31.14], [-4.44, 4.36, 31.13], [-0.49, 2.1, 30.34], [-3.12, 2.13, 28.74], [-0.5, 4.35, 28.82], [-5.79, 2.12, 27.18], [-4.47, 4.35, 26.49], [-1.78, 4.34, 26.47], [-3.15, 2.23, 25.52], [-13.72, 2.12, 37.96], [-11.07, 4.36, 38.07], [-0.47, 2.11, 36.53], [-15.04, 4.36, 35.76], [-12.39, 4.36, 35.77], [-13.72, 2.11, 34.96], [-11.07, 2.12, 33.44], [-13.72, 4.36, 33.45], [-13.72, 2.11, 31.91], [-12.39, 4.36, 31.14], [-15.04, 4.36, 31.13], [-11.07, 2.11, 30.35], [-13.72, 2.14, 28.83], [-11.07, 4.37, 28.87], [-0.46, 2.11, 27.17], [-15.01, 4.36, 26.56], [-12.42, 4.43, 26.62], [-13.66, 2.22, 25.72]], "relaxed_positions_A": [[-11.13, 2.47, 6.95], [-9.54, 3.36, 6.73], [-12.72, 0.02, 8.28], [-11.13, 1.12, 8.32], [-11.13, 2.26, 9.94], [-12.72, 3.38, 9.91], [-12.72, 0.0, 11.5], [-11.13, 1.12, 11.5], [-11.13, 2.25, 13.09], [-12.72, 3.37, 13.09], [-9.54, 0.0, 14.68], [-11.13, 1.12, 14.68], [-11.13, 2.25, 16.27], [-9.54, 3.37, 16.27], [-12.72, 0.0, 17.86], [-11.13, 1.12, 17.86], [-11.13, 2.26, 19.44], [-12.72, 3.37, 19.45], [-12.71, 0.01, 21.03], [-11.13, 1.13, 21.01], [-11.13, 2.23, 22.63], [-12.72, 3.34, 22.6], [-12.7, 4.5, 24.15], [-11.13, 1.05, 24.12], [-7.95, 2.47, 6.95], [-6.36, 3.36, 6.73], [-9.54, 0.02, 8.28], [-7.95, 1.12, 8.32], [-7.95, 2.26, 9.94], [-9.54, 3.38, 9.91], [-9.54, 0.0, 11.5], [-7.95, 1.12, 11.5], [-7.95, 2.25, 13.09], [-9.54, 3.37, 13.09], [-6.36, 0.0, 14.68], [-7.95, 1.12, 14.68], [-7.95, 2.25, 16.27], [-6.36, 3.37, 16.27], [-9.54, 0.0, 17.86], [-7.95, 1.12, 17.86], [-7.95, 2.25, 19.45], [-9.53, 3.37, 19.45], [-9.54, 0.01, 21.03], [-7.94, 1.13, 21.04], [-7.92, 2.29, 22.62], [-9.53, 3.35, 22.6], [-9.55, 0.01, 24.16], [-7.93, 1.08, 24.12], [-4.77, 2.47, 6.95], [-3.18, 3.36, 6.73], [-6.36, 0.02, 8.28], [-4.77, 1.12, 8.32], [-4.77, 2.26, 9.94], [-6.36, 3.38, 9.91], [-6.36, 0.0, 11.5], [-4.77, 1.12, 11.5], [-4.77, 2.25, 13.09], [-6.36, 3.37, 13.09], [-3.18, 0.0, 14.68], [-4.77, 1.12, 14.68], [-4.77, 2.25, 16.27], [-3.18, 3.37, 16.27], [-6.36, 0.0, 17.86], [-4.77, 1.12, 17.86], [-4.77, 2.25, 19.44], [-6.36, 3.38, 19.46], [-6.35, 4.5, 21.05], [-4.77, 1.12, 21.02], [-4.76, 2.25, 22.61], [-6.32, 3.4, 22.68], [-6.28, 0.1, 24.25], [-4.65, 1.11, 24.15], [-1.59, 2.47, 6.95], [-15.9, 3.36, 6.73], [-3.18, 0.02, 8.28], [-1.59, 1.12, 8.32], [-1.59, 2.26, 9.94], [-3.18, 3.38, 9.91], [-3.18, 0.0, 11.5], [-1.59, 1.12, 11.5], [-1.59, 2.25, 13.09], [-3.18, 3.37, 13.09], [0.0, 0.0, 14.68], [-1.59, 1.12, 14.68], [-1.59, 2.25, 16.27], [0.0, 3.37, 16.27], [-3.18, 0.0, 17.86], [-1.59, 1.12, 17.86], [-1.58, 2.25, 19.44], [-3.18, 3.37, 19.43], [-3.18, 0.02, 21.0], [-1.58, 1.12, 21.02], [-1.59, 2.25, 22.61], [-3.17, 3.33, 22.52], [-3.17, 4.38, 24.11], [-1.69, 1.11, 24.15], [-14.31, 2.47, 6.95], [-12.72, 3.36, 6.73], [-15.9, 0.02, 8.28], [-14.31, 1.12, 8.32], [-14.31, 2.26, 9.94], [-15.9, 3.38, 9.91], [0.0, 0.0, 11.5], [-14.31, 1.12, 11.5], [-14.31, 2.25, 13.09], [0.0, 3.37, 13.09], [-12.72, 0.0, 14.68], [-14.31, 1.12, 14.68], [-14.31, 2.25, 16.27], [-12.72, 3.37, 16.27], [0.0, 0.0, 17.86], [-14.31, 1.12, 17.86], [-14.31, 2.25, 19.45], [-15.89, 3.38, 19.46], [0.0, 4.5, 21.05], [-14.32, 1.13, 21.04], [-14.33, 2.29, 22.62], [-0.02, 3.4, 22.69], [-0.06, 0.1, 24.26], [-14.31, 1.08, 24.13], [-8.43, 2.06, 37.97], [-5.78, 4.31, 38.09], [-11.08, 2.06, 36.54], [-9.76, 4.31, 35.78], [-7.11, 4.31, 35.78], [-8.43, 2.06, 34.97], [-5.78, 2.07, 33.45], [-8.43, 4.31, 33.46], [-8.43, 2.06, 31.92], [-7.11, 4.31, 31.15], [-9.76, 4.31, 31.15], [-5.76, 2.05, 30.36], [-8.41, 2.08, 28.84], [-5.75, 4.3, 28.83], [-11.09, 2.16, 27.12], [-9.73, 4.4, 26.64], [-7.14, 4.33, 26.57], [-8.54, 2.2, 25.73], [-3.13, 2.06, 37.97], [-0.48, 4.31, 38.09], [-5.78, 2.06, 36.54], [-4.46, 4.31, 35.78], [-1.81, 4.31, 35.78], [-3.13, 2.06, 34.97], [-0.48, 2.07, 33.45], [-3.13, 4.31, 33.46], [-3.13, 2.06, 31.92], [-1.81, 4.31, 31.15], [-4.46, 4.31, 31.15], [-0.5, 2.05, 30.36], [-3.13, 2.07, 28.73], [-0.52, 4.3, 28.82], [-5.76, 2.09, 27.11], [-4.48, 4.34, 26.46], [-1.79, 4.33, 26.45], [-3.15, 2.19, 25.55], [-13.73, 2.06, 37.97], [-11.08, 4.31, 38.09], [-0.48, 2.06, 36.54], [-15.06, 4.31, 35.78], [-12.41, 4.31, 35.78], [-13.73, 2.06, 34.97], [-11.08, 2.07, 33.45], [-13.73, 4.31, 33.46], [-13.73, 2.06, 31.92], [-12.4, 4.31, 31.15], [-15.06, 4.31, 31.15], [-11.08, 2.06, 30.37], [-13.76, 2.08, 28.83], [-11.08, 4.33, 28.88], [-0.51, 2.08, 27.11], [-15.03, 4.33, 26.57], [-12.44, 4.4, 26.64], [-13.63, 2.21, 25.72]], "largest_force_eV_per_A": 0.015}, "run_times": ["structure search with the learned potential PET-MAD and D3 (174 atoms): 506 s on 16 vCPUs (AMD EPYC).", "r²SCAN+rVV10 potentials and edges of a bulk crystal in our DFT code (2 atoms): 6 s on 16 vCPUs (AMD EPYC).", "HSE06 band edges of a bulk crystal in our DFT code (2 atoms): 4 s on 16 vCPUs (AMD EPYC).", "r²SCAN+rVV10 relaxation of a slab in our DFT code, 5 runs (54 to 174 atoms): 68 to 1,507 s each on 16 vCPUs (AMD EPYC, Intel Xeon).", "r²SCAN+rVV10 single point of a slab in our DFT code, 5 runs (54 to 174 atoms): 41 to 1,617 s each on 16 vCPUs (AMD EPYC)."]}